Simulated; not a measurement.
{"formula": "Fr3P2Cl9", "space_group": "P-3m1", "property": "relaxed structure and formation energy", "method": {"name": "r²SCAN+rVV10", "program": "dft", "known_error": "On compounds with a large volume per atom in our tests, it missed measured formation enthalpies by 0.06 eV per atom and volumes by 1.7% on average."}, "notes": ["A learned potential took the relaxation's first steps, and DFT finished it. No distortion of lower symmetry was looked for, except any that an order of spins or orbitals brings, so the crystal may be unstable against one.", "The values with spin–orbit coupling rest on a further run, with no atom moved. All the others leave it out.", "The hull is built from a list of measured and predicted phases of these elements, in the same method. Most of those were relaxed by a learned potential and then loosely by DFT, which in a few left the potential's cell as it was.", "A label such as Fr1 counts that element's sites, in the structure's order.", "Our list of phases has no other structure of this formula, so none was compared.", "Nearly all the compounds of Fr from which the hull is built are copies of like elements' compounds, so a missing competing phase is likelier than usual.", "Francium has no stable isotope, so this crystal is radioactive.", "The gap of a halide in r²SCAN+rVV10 is typically 25 to 35% too narrow, by our tests."], "structure": {"cell": {"a": 7.374, "c": 8.892}, "sites": [["Fr", "1a", 0, 0, 0], ["Fr", "2d", "1/3", "2/3", 0.3158], ["P", "2d", "1/3", "2/3", 0.8121], ["Cl", "3e", 0.5, 0, 0], ["Cl", "6i", 0.1872, 0.8128, 0.6766]], "relaxed_in": "r²SCAN+rVV10", "before_relaxation": {"source": "a guess, made by putting other elements into another crystal's structure, with its cell estimated from like compounds, by learned potentials and a fit to DFT's volumes", "space_group": "P-3m1", "cell": {"a": 7.468, "c": 8.992}, "sites": [["Fr", "1a", 0, 0, 0], ["Fr", "2d", "1/3", "2/3", 0.3101], ["P", "2d", "1/3", "2/3", 0.809], ["Cl", "3e", 0.5, 0, 0], ["Cl", "6i", 0.1879, 0.8121, 0.6746]]}}, "values": {"formation_energy_eV_per_atom": -1.484, "energy_above_hull_meV_per_atom": 0, "band_gap_eV": 2.27, "gap_is_direct": false, "least_direct_gap_eV": 2.31, "density_g_per_cm3": 4.16, "volume_Å3_per_atom": 29.91, "magnetic_order": "none", "formation_energy_with_spin_orbit_eV_per_atom": -1.483, "band_gap_with_spin_orbit_eV": 2.27, "least_direct_gap_with_spin_orbit_eV": 2.31, "dimensions_of_bonding": 3, "is_polar": false, "nearest_neighbours_Å": {"P–Cl": 2.22, "Fr–Cl": 3.52}, "neighbours": {"Fr1": "12 Cl (6 at 3.69 and 6 at 3.74 Å) [FrCl₁₂ cuboctahedron]", "Fr2": "12 Cl (3 at 3.52, 6 at 3.70 and 3 at 3.71 Å) [FrCl₁₂ cuboctahedron]", "P": "6 Cl (3 at 2.22 and 3 at 2.71 Å)", "Cl1": "2 P at 2.71 Å (180° apart) and 4 Fr (2 at 3.52 and 2 at 3.69 Å)", "Cl2": "1 P at 2.22 Å and 4 Fr (2 at 3.70, 1 at 3.71 and 1 at 3.74 Å)"}, "lowest_mixture_of_other_formulas": [{"formula": "PCl3", "space_group": "P2_12_12_1", "share_of_atoms": 0.571, "formation_energy_eV_per_atom": -0.875, "structure_is_by_analogy": true}, {"formula": "FrCl", "space_group": "Pm-3m", "share_of_atoms": 0.429, "formation_energy_eV_per_atom": -2.266, "structure_is_by_analogy": true}], "energy_above_that_mixture_meV_per_atom": -13}, "notes_on_the_results": {"notes": ["Through its 6 Cl, P shares corners with 3 P (P–Cl–P 180°). That count leaves out Fr.", "The formation energy is relative to bcc Fr (a calculated form, as the solid has never been made), black P (measured enthalpies usually start from red P or else from white P, which lies higher) and Cl₂ molecules.", "The relaxed crystal is itself among the listed phases, one built by analogy.", "No moments survive from a start with parallel spins.", "The band gap is indirect, from Γ to a point near k = (0, 0.23, 0.37). The least direct gap lies at Γ. Here k is in the reciprocal axes of the conventional cell."]}, "run_times": {"relaxation_and_ground_state": ["The learned potential PET-MAD, first guess at the structure, which DFT may not use (14 atoms): 10 s on 4 vCPUs (AMD EPYC).", "r²SCAN+rVV10 single point, 3 runs (14 atoms): from 31 s (18 k-points) to 91 s (3×3×3 k-mesh, spin-polarised) on 4 vCPUs (Intel Xeon), summing to 2.9 min.", "r²SCAN+rVV10 relaxation (14 atoms, 3×3×3 k-mesh, 6 steps): 4.0 min on 4 vCPUs (Intel Xeon).", "r²SCAN+rVV10 single point with band energies, 2 runs (14 atoms, 3×3×3 k-mesh): 9 s (bands at 27 k-points) and 14 s (bands at 25 k-points) on 16 vCPUs (Intel Xeon).", "r²SCAN+rVV10 single point with band energies (14 atoms, 3×3×3 k-mesh, bands at 11 k-points): 35 s on 4 vCPUs (Intel Xeon).", "r²SCAN+rVV10+SOC single point with band energies (14 atoms, 18 k-points, bands at 9 k-points): 62 s on 16 vCPUs (Intel Xeon).", "Together these used 53 vCPU-minutes."]}}